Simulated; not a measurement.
{"subject": "Diffusion of C along the coincidence interface of Rh(111) with TiN(001)", "series": ["Solutes and the host's own atoms diffusing along the coincidence interface of Rh(111) with TiN(001), in which the moving element changes", "Diffusion of C along interfaces of Rh (fcc), in which the liner or cap changes"], "method": "Plane-wave PAW r²SCAN, at a cutoff of 510 eV, with no spin–orbit coupling, zero-point energy, tunnelling or entropy. The periodic cell has 184 sites and one defect, 9.7 Å from its images. Its size is fixed, as are the atoms at its second interface, 13.3 Å away through the Rh and 8.7 Å on the other side. The perfect crystal's cell has 108 sites, and meshes that are about as dense. A learned potential proposed the defect's forms and the hops between them, some of several atoms at once, from 4.5 Å into the Rh, where heights are negative, to 1.0 Å beyond the interface. The guest wasn't tried on the sites of the TiN or inside that, where it may lie lower. An optimiser of ours then relaxed on r²SCAN's forces the forms that might be lowest, and the forms and saddles of the lowest routes, aiming at 0.03 eV/Å, on 4 k-points and with a Gaussian smearing of 0.25 eV. Those runs had no spin. Hops in which atoms pass from site to site in a ring round the cell were left out. Each relaxed hop was traced from end to end, in steps that move no atom by more than about 1 Å, so a short one may have no points but its ends and its top. No frequencies were calculated. Each energy is a single point on 25 k-points, with a search for lower electronic states, extrapolated from a smearing of 0.15 eV. There the program solves a few k-points and interpolates to the rest, and the search's trials take a coarser mesh. The other methods are such single points on r²SCAN's deciding structures, on 25 k-points, scaled to their own volume of Rh: PBEsol (480 eV, lengths × 0.9943) and RPBE (480 eV, lengths × 1.0142). Lengths, charges and moments are r²SCAN's. A route is a chain of hops that carries C on without end, at least partly along the named direction, and its migration barrier is its highest point over that defect's lowest form. Each activation energy counts from the lowest state in its own cell, so where the interface binds the mover it can have a higher one than the crystal and still carry more. An activation energy adds the cost of forming that defect from the lowest state of C in the same cell, with the host's atoms taken from or given to the perfect crystal. C was made to travel only as an interstitial.", "known_errors": "In random cases without a gap, a second search, twice as hard and on another potential, changed the easiest direction's value by 0.03 eV on average (2% of the mean value), and by over 0.1 eV in 4 of 32, and the other direction's by 0.02 eV on average (1% of the mean value), and by over 0.1 eV in 3 of 32. In tests, mostly of metals' grain boundaries, a new search in a cell of about twice the area changed the easiest direction's value by 0.15 eV on average (8% of the mean value), and by over 0.1 eV in 7 of 12, and the other direction's by 0.13 eV on average (6% of the mean value), and by over 0.1 eV in 3 of 11. One ordered boundary or interface at 0 K isn't a real one, which is more disordered and has many routes.", "lab_check": "This sort missed its lab check, of activation energies along wires' interfaces. Differences between liners or caps were off by 0.39 eV, or 128% of their measured size. Real liners and caps are often amorphous, and ours are crystals.", "clean_interface": {"method": "r²SCAN", "surface_cells_of_wire_and_partner": [16, 11], "angle_between_their_shortest_lattice_vectors_deg": 4.3, "wire_strain_percent": 0, "partner_principal_strains_percent": [2.4, -0.8], "wire_thickness_A": 13.3, "partner_thickness_A": 8.7, "wire_atoms_in_a_full_layer": 16, "wire_atoms_added_at_the_interface": 0, "wires_outer_layers": [{"atoms": 16, "spacing_from_the_partners_first_layer_A": 2.33}], "pairs_across_the_interface": {"Rh-N": {"shortest_A": 2.12, "within_2.56_A": {"pairs_per_nm2": 5.0, "mean_A": 2.19}}, "Rh-Ti": {"shortest_A": 2.45, "within_3.62_A": {"pairs_per_nm2": 45.0, "mean_A": 2.95}}}, "work_of_separation_J_m2": 2.17, "work_of_parting_one_layer_within_the_wire_J_m2": 3.82, "found_by": "learned potentials' searches over translations and the number of the wire's atoms, with the lowest forms relaxed in r²SCAN. The orientation and termination were chosen, and the interface was kept sharp."}, "in_the_perfect_crystal": [{"defect": "C on a site", "searched": {"PET-MAD": {"starts": 5, "forms": 1}, "r²SCAN": {"forms": 1}}, "forms": [{"form": "A", "C": {"neighbours_A": {"Rh": [1.96, 1.96, 1.96, 1.96, 2.0]}, "next_atom_beyond_those_A": 3.29, "Voronoi_volume_A3": 10.8, "from_the_nearest_Rh_site_A": 1.86, "Bader_charge_e": -0.52}, "over_the_lowest_form_eV": {"r²SCAN": 0.0}}], "lowest_form_over_the_lowest_state_of_C_here_eV": {"r²SCAN": 1.31, "PBEsol": 1.56, "RPBE": 1.27}}, {"defect": "C as an interstitial", "searched": {"PET-MAD": {"starts": 23, "forms": 2, "paths": 8}, "r²SCAN": {"forms": 2, "paths": 1}}, "forms": [{"form": "A", "C": {"neighbours_A": {"Rh": [2.0, 2.0, 2.0, 2.0, 2.0, 2.0]}, "next_atom_beyond_those_A": 3.34, "Voronoi_volume_A3": 8.0, "Bader_charge_e": -0.59}, "over_the_lowest_form_eV": {"r²SCAN": 0.0}}, {"form": "B", "C": {"neighbours_A": {"Rh": [1.86, 1.86, 1.86, 1.86]}, "next_atom_beyond_those_A": 3.18, "Voronoi_volume_A3": 9.7, "Bader_charge_e": -0.39}, "over_the_lowest_form_eV": {"r²SCAN": 1.24}}], "lowest_form_over_the_lowest_state_of_C_here_eV": {"r²SCAN": 0.0, "PBEsol": 0.0, "RPBE": 0.0}, "main_hops": [{"hop": 1, "between_forms": ["A", "B"], "atoms_that_move_A": [["C", 1.64]], "C_at_the_top": {"neighbours_A": {"Rh": [1.82, 1.82, 1.82]}, "next_atom_beyond_those_A": 2.25, "Voronoi_volume_A3": 9.2, "Bader_charge_e": -0.42}, "top_over_its_two_ends_eV": {"r²SCAN": [1.61, 0.37]}, "top_over_the_lowest_form_eV": {"r²SCAN": 1.61}}], "lowest_route_in_any_direction": {"hops_in_a_repeat": 2, "repeat_A": 2.69, "highest_hop": 1, "migration_barrier_eV": {"r²SCAN": 1.61, "PBEsol": 1.82, "RPBE": 1.54}}}], "at_the_interface": [{"defect": "C on a site", "searched": {"PET-MAD": {"starts": 48, "forms": 33}, "r²SCAN": {"forms": 4}}, "forms": [{"form": "A", "C": {"height_A": -2.13, "neighbours_A": {"Rh": [1.97, 1.98, 1.99, 2.01, 2.02]}, "next_atom_beyond_those_A": 3.26, "Voronoi_volume_A3": 11.0, "from_the_nearest_Rh_site_A": 1.85, "Bader_charge_e": -0.56}, "over_the_lowest_form_eV": {"r²SCAN": 0.0}}], "lowest_form_over_the_lowest_state_of_C_here_eV": {"r²SCAN": 0.97, "PBEsol": 1.24, "RPBE": 0.94}}, {"defect": "C as an interstitial", "searched": {"PET-MAD": {"starts": 224, "forms": 97, "paths": 660}, "r²SCAN": {"forms": 11, "paths": 8}}, "forms": [{"form": "A", "C": {"height_A": -0.04, "neighbours_A": {"N": [1.35]}, "next_atom_beyond_those_A": 1.97, "Voronoi_volume_A3": 8.2, "Bader_charge_e": 0.03}, "over_the_lowest_form_eV": {"r²SCAN": 0.0}}, {"form": "B", "C": {"height_A": -0.05, "neighbours_A": {"N": [1.35]}, "next_atom_beyond_those_A": 1.98, "Voronoi_volume_A3": 8.1, "Bader_charge_e": 0.0}, "over_the_lowest_form_eV": {"r²SCAN": 0.07}}, {"form": "C", "C": {"height_A": -2.15, "neighbours_A": {"Rh": [1.98, 2.02, 2.04, 2.04, 2.05, 2.06]}, "next_atom_beyond_those_A": 3.32, "Voronoi_volume_A3": 8.4, "Bader_charge_e": -0.62}, "over_the_lowest_form_eV": {"r²SCAN": 0.17}}, {"form": "D", "C": {"height_A": -2.24, "neighbours_A": {"Rh": [1.96, 1.99, 2.0, 2.03, 2.05, 2.09]}, "next_atom_beyond_those_A": 3.25, "Voronoi_volume_A3": 8.3, "Bader_charge_e": -0.6}, "over_the_lowest_form_eV": {"r²SCAN": 0.32}}, {"form": "E", "C": {"height_A": -2.47, "neighbours_A": {"Rh": [1.84, 1.89, 1.9, 1.92]}, "next_atom_beyond_those_A": 2.96, "Voronoi_volume_A3": 9.9, "Bader_charge_e": -0.43}, "over_the_lowest_form_eV": {"r²SCAN": 0.74}}, {"form": "F", "C": {"height_A": -2.48, "neighbours_A": {"Rh": [1.85, 1.89, 1.9, 1.91]}, "next_atom_beyond_those_A": 2.96, "Voronoi_volume_A3": 9.9, "Bader_charge_e": -0.44}, "over_the_lowest_form_eV": {"r²SCAN": 0.79}}, {"form": "G", "C": {"height_A": -2.49, "neighbours_A": {"Rh": [1.85, 1.87, 1.91, 1.92]}, "next_atom_beyond_those_A": 2.98, "Voronoi_volume_A3": 9.9, "Bader_charge_e": -0.43}, "over_the_lowest_form_eV": {"r²SCAN": 0.86}}], "lowest_form_over_the_lowest_state_of_C_here_eV": {"r²SCAN": 0.0, "PBEsol": 0.0, "RPBE": 0.0}, "main_hops": [{"hop": 1, "between_forms": ["C", "G"], "atoms_that_move_A": [["C", 1.57]], "C_at_the_top": {"height_A": -2.34, "neighbours_A": {"Rh": [1.83, 1.83, 1.87]}, "next_atom_beyond_those_A": 2.39, "Voronoi_volume_A3": 9.7, "Bader_charge_e": -0.46}, "top_over_its_two_ends_eV": {"r²SCAN": [0.98, 0.3]}, "top_over_the_lowest_form_eV": {"r²SCAN": 1.16}}, {"hop": 2, "between_forms": ["D", "G"], "atoms_that_move_A": [["C", 1.5]], "C_at_the_top": {"height_A": -2.34, "neighbours_A": {"Rh": [1.84, 1.85, 1.88]}, "next_atom_beyond_those_A": 2.34, "Voronoi_volume_A3": 9.4, "Bader_charge_e": -0.48}, "top_over_its_two_ends_eV": {"r²SCAN": [0.86, 0.32]}, "top_over_the_lowest_form_eV": {"r²SCAN": 1.18}}, {"hop": 3, "between_forms": ["C", "E"], "atoms_that_move_A": [["C", 1.65]], "C_at_the_top": {"height_A": -2.35, "neighbours_A": {"Rh": [1.84, 1.85, 1.86]}, "next_atom_beyond_those_A": 2.4, "Voronoi_volume_A3": 9.6, "Bader_charge_e": -0.47}, "top_over_its_two_ends_eV": {"r²SCAN": [1.06, 0.5]}, "top_over_the_lowest_form_eV": {"r²SCAN": 1.24}}, {"hop": 4, "between_forms": ["D", "F"], "atoms_that_move_A": [["C", 1.65]], "C_at_the_top": {"height_A": -2.36, "neighbours_A": {"Rh": [1.85, 1.86, 1.86]}, "next_atom_beyond_those_A": 2.33, "Voronoi_volume_A3": 9.4, "Bader_charge_e": -0.48}, "top_over_its_two_ends_eV": {"r²SCAN": [0.99, 0.52]}, "top_over_the_lowest_form_eV": {"r²SCAN": 1.31}}], "lowest_route_along_[-101]": {"hops_in_a_repeat": 8, "repeat_A": {"[-101]": 2.69, "[1-21]": 9.31}, "highest_hop": 4, "migration_barrier_eV": {"r²SCAN": 1.31, "PBEsol": 1.59, "RPBE": 1.24}}, "lowest_route_along_[1-21]": {"hops_in_a_repeat": 8, "repeat_A": {"[-101]": 2.69, "[1-21]": 9.31}, "highest_hop": 4, "migration_barrier_eV": {"r²SCAN": 1.31, "PBEsol": 1.59, "RPBE": 1.24}}}], "result": {"in the perfect crystal": {"carried_in_r²SCAN_by": "C as an interstitial", "activation_energy_eV": {"r²SCAN": 1.61, "PBEsol": 1.82, "RPBE": 1.54}}, "along [-101]": {"carried_in_r²SCAN_by": "C as an interstitial", "activation_energy_eV": {"r²SCAN": 1.31, "PBEsol": 1.59, "RPBE": 1.24}}, "along [1-21]": {"carried_in_r²SCAN_by": "C as an interstitial", "activation_energy_eV": {"r²SCAN": 1.31, "PBEsol": 1.59, "RPBE": 1.24}}, "segregation_energy_eV_negative_if_bound": {"r²SCAN": -0.66, "PBEsol": -0.85, "RPBE": -0.67}, "easiest_top_over_the_lowest_state_in_the_perfect_crystal_eV": {"r²SCAN": 0.65, "PBEsol": 0.74, "RPBE": 0.57}, "easiest_direction_less_the_perfect_crystal_eV": {"r²SCAN": -0.3, "PBEsol": -0.23, "RPBE": -0.3}, "agreement": "The methods agree on the sign. In r²SCAN, PBEsol and RPBE the activation energy is lower along the interface. They span 0.07 eV, or 23% of the largest.", "with_the_segregation_energy_counted": {"about": "That difference plus the segregation energy is the change in the activation energy of the flux of C, while it's dilute and in equilibrium with the perfect crystal. A strongly bound one soon fills its sites, and then gains less.", "easiest_direction_less_the_perfect_crystal_eV": {"r²SCAN": -0.97, "PBEsol": -1.08, "RPBE": -0.97}, "agreement": "The methods agree on the sign. In r²SCAN, PBEsol and RPBE that flux has a lower activation energy along the interface. They span 0.11 eV, or 10% of the largest."}, "log10_rates": {"about": "The common logarithm of (kT/h) exp(−E/kT), per second, with that activation energy as E. The prefactor is assumed, and entropies and correlation are left out, so it may be off by a few powers of ten.", "at_100_C": {"easiest direction": {"r²SCAN": -4.8, "PBEsol": -8.6, "RPBE": -3.9, "spread": 4.7}, "perfect crystal": {"r²SCAN": -8.9, "PBEsol": -11.7, "RPBE": -7.9, "spread": 3.8}}, "at_400_C": {"easiest direction": {"r²SCAN": 3.3, "PBEsol": 1.2, "RPBE": 3.9, "spread": 2.7}, "perfect crystal": {"r²SCAN": 1.1, "PBEsol": -0.5, "RPBE": 1.6, "spread": 2.1}}}}, "structures": {"of": "C as an interstitial, at the interface, relaxed in r²SCAN", "cell_A": [[-2.6874, 9.3093, 0.0], [-10.7495, 0.0, 0.0], [0.4083, 1.3822, 21.9983]], "interface_at_z_A": 11.0, "symbols": "Rh Rh Rh Rh Rh Rh Rh Rh Rh Rh Rh Rh Rh Rh Rh Rh Ti N Ti N Ti N Ti N Ti N Ti N Ti N Ti N Ti N Ti N Ti N Rh Rh Rh Rh Rh Rh Rh Rh Rh Rh Rh Rh Rh Rh Rh Rh Rh Rh Rh Rh Rh Rh Rh Rh Rh Rh Rh Rh Rh Rh Rh Rh Rh Rh Rh Rh Rh Rh Rh Rh Rh Rh Rh Rh Rh Rh Rh Rh Rh Rh Rh Rh Rh Rh Rh Rh Rh Rh Rh Rh Rh Rh Rh Rh Rh Rh Rh Rh Rh Rh Rh Rh Rh Rh Rh Rh Rh Rh Rh Rh Ti N Ti N Ti N Ti N Ti N Ti N Ti N Ti N Ti N Ti N Ti N Ti N Ti N Ti N Ti N Ti N Ti N Ti N Ti N Ti N Ti N Ti N Ti N Ti N Ti N Ti N Ti N Ti N Ti N Ti N Ti N Ti N Ti N C", "lowest_form_A": [[5.76, -7.29, 20.66], [4.38, -4.93, 20.77], [3.11, -2.59, 20.96], [1.81, -0.27, 21.0], [8.55, -7.26, 20.82], [7.18, -5.03, 20.66], [5.83, -2.7, 20.61], [4.49, -0.32, 20.63], [11.23, -7.2, 20.64], [9.87, -4.83, 20.61], [8.54, -2.48, 20.64], [7.21, -0.22, 20.82], [3.15, -7.24, 21.02], [12.56, -4.92, 21.0], [11.26, -2.58, 20.88], [9.95, -0.22, 20.7], [7.89, -3.77, 18.52], [9.98, -4.24, 18.52], [10.33, -2.04, 18.58], [1.68, -2.5, 18.47], [9.61, -6.38, 18.53], [11.68, -6.76, 18.55], [12.03, -4.56, 18.64], [3.41, -5.01, 18.53], [3.79, -2.94, 18.59], [5.83, -3.29, 18.49], [8.59, 0.44, 18.55], [10.68, 0.02, 18.56], [3.0, -7.14, 18.62], [5.12, -7.55, 18.54], [5.5, -5.48, 18.55], [7.53, -5.84, 18.49], [2.09, -0.39, 18.62], [4.13, -0.77, 18.51], [7.22, -7.97, 18.54], [6.56, 0.89, 18.38], [6.18, -1.16, 18.54], [8.28, -1.7, 18.51], [4.03, -0.13, 0.95], [5.39, -7.1, 0.95], [4.07, -4.76, 1.04], [2.74, -2.42, 1.12], [6.75, -0.1, 0.98], [8.09, -7.09, 0.96], [6.75, -4.78, 0.9], [5.39, -2.46, 0.93], [9.42, -0.11, 1.05], [10.75, -7.08, 1.02], [9.42, -4.73, 0.96], [8.1, -2.41, 0.97], [1.4, -0.09, 1.14], [2.74, -7.09, 1.15], [12.13, -4.77, 1.15], [10.78, -2.44, 1.1], [5.39, -0.89, 3.16], [6.74, -7.87, 3.17], [5.42, -5.54, 3.18], [4.08, -3.21, 3.23], [8.06, -0.89, 3.18], [9.4, -7.87, 3.16], [8.07, -5.54, 3.13], [6.73, -3.23, 3.14], [10.78, -0.89, 3.24], [12.1, -7.87, 3.23], [10.74, -5.54, 3.21], [9.4, -3.22, 3.19], [2.74, -0.88, 3.27], [4.09, -7.86, 3.27], [2.74, -5.54, 3.27], [1.38, -3.21, 3.26], [6.71, -1.68, 5.34], [8.06, -8.66, 5.38], [6.72, -6.33, 5.4], [5.39, -3.99, 5.41], [9.42, -1.68, 5.36], [10.75, -8.66, 5.36], [9.4, -6.32, 5.36], [8.05, -4.0, 5.36], [1.39, -1.66, 5.44], [2.72, -8.65, 5.4], [12.12, -6.32, 5.38], [10.77, -4.0, 5.37], [4.06, -1.66, 5.48], [5.41, -8.64, 5.48], [4.07, -6.31, 5.46], [2.74, -3.97, 5.43], [8.05, -2.44, 7.49], [6.71, -0.13, 7.51], [8.06, -7.11, 7.54], [6.72, -4.78, 7.58], [10.76, -2.46, 7.52], [9.41, -0.13, 7.51], [10.76, -7.11, 7.49], [9.41, -4.76, 7.49], [2.71, -2.42, 7.69], [1.36, -0.12, 7.61], [2.7, -7.1, 7.56], [12.12, -4.77, 7.52], [5.38, -2.45, 7.66], [4.06, -0.13, 7.77], [5.42, -7.09, 7.72], [4.07, -4.76, 7.7], [9.38, -3.2, 9.7], [8.06, -0.91, 9.66], [9.42, -7.91, 9.7], [8.08, -5.57, 9.74], [12.02, -3.25, 9.75], [10.7, -0.92, 9.75], [12.12, -7.91, 9.76], [10.8, -5.54, 9.73], [3.97, -3.21, 10.08], [2.59, -0.88, 10.02], [3.97, -7.89, 9.78], [2.63, -5.58, 9.74], [6.77, -3.26, 9.76], [5.46, -0.95, 9.98], [6.73, -7.92, 10.07], [5.36, -5.56, 10.07], [1.67, -2.47, 12.1], [3.76, -2.93, 12.2], [4.09, -0.78, 12.16], [6.2, -1.24, 12.18], [3.39, -5.02, 12.11], [5.45, -5.44, 12.21], [5.83, -3.3, 12.12], [7.92, -3.78, 12.31], [8.33, -1.73, 12.0], [10.37, -2.08, 12.32], [5.05, -7.57, 12.12], [7.16, -7.97, 12.19], [7.43, -5.82, 12.18], [9.61, -6.32, 12.3], [10.04, -4.08, 11.99], [12.07, -4.6, 12.34], [9.33, -8.59, 12.14], [8.65, 0.46, 12.28], [11.84, -6.68, 12.04], [3.02, -7.12, 12.33], [10.7, 0.1, 12.07], [2.06, -0.39, 12.18], [3.75, -2.92, 14.32], [5.83, -3.34, 14.28], [6.2, -1.23, 14.32], [8.28, -1.65, 14.28], [5.44, -5.44, 14.34], [7.53, -5.87, 14.28], [7.92, -3.75, 14.31], [9.99, -4.18, 14.31], [10.36, -2.06, 14.32], [1.68, -2.49, 14.28], [7.17, -7.98, 14.28], [6.57, 0.88, 14.25], [9.63, -6.31, 14.31], [11.7, -6.72, 14.31], [12.06, -4.59, 14.32], [3.38, -5.02, 14.3], [8.67, 0.46, 14.3], [10.72, 0.04, 14.29], [3.02, -7.14, 14.35], [5.09, -7.57, 14.28], [2.04, -0.38, 14.33], [4.12, -0.8, 14.26], [5.82, -3.3, 16.4], [7.91, -3.76, 16.44], [8.28, -1.67, 16.41], [10.35, -2.08, 16.47], [7.54, -5.86, 16.38], [9.62, -6.3, 16.42], [10.0, -4.2, 16.44], [12.06, -4.62, 16.48], [1.68, -2.49, 16.44], [3.76, -2.9, 16.44], [6.57, 0.88, 16.35], [8.64, 0.46, 16.44], [11.7, -6.73, 16.44], [3.02, -7.15, 16.49], [3.39, -5.03, 16.44], [5.46, -5.45, 16.44], [10.72, 0.04, 16.44], [2.04, -0.37, 16.46], [5.09, -7.58, 16.42], [7.17, -7.98, 16.41], [4.12, -0.78, 16.38], [6.2, -1.22, 16.43], [9.49, -6.36, 10.96]], "top_of_the_easiest_route_A": [[5.76, -7.29, 20.66], [4.38, -4.93, 20.77], [3.11, -2.59, 20.96], [1.81, -0.27, 21.0], [8.55, -7.26, 20.82], [7.18, -5.03, 20.66], [5.83, -2.7, 20.61], [4.49, -0.32, 20.63], [11.23, -7.2, 20.64], [9.87, -4.83, 20.61], [8.54, -2.48, 20.64], [7.21, -0.22, 20.82], [3.15, -7.24, 21.02], [12.56, -4.92, 21.0], [11.26, -2.58, 20.88], [9.95, -0.22, 20.7], [7.89, -3.77, 18.52], [9.98, -4.24, 18.52], [10.33, -2.04, 18.58], [1.68, -2.5, 18.47], [9.61, -6.38, 18.53], [11.68, -6.76, 18.55], [12.03, -4.56, 18.64], [3.41, -5.01, 18.53], [3.79, -2.94, 18.59], [5.83, -3.29, 18.49], [8.59, 0.44, 18.55], [10.68, 0.02, 18.56], [3.0, -7.14, 18.62], [5.12, -7.55, 18.54], [5.5, -5.48, 18.55], [7.53, -5.84, 18.49], [2.09, -0.39, 18.62], [4.13, -0.77, 18.51], [7.22, -7.97, 18.54], [6.56, 0.89, 18.38], [6.18, -1.16, 18.54], [8.28, -1.7, 18.51], [4.05, -0.13, 0.94], [5.41, -7.1, 0.94], [4.09, -4.76, 1.02], [2.76, -2.42, 1.1], [6.77, -0.09, 0.97], [8.11, -7.08, 0.94], [6.77, -4.78, 0.88], [5.41, -2.46, 0.93], [9.44, -0.12, 1.05], [10.77, -7.08, 1.01], [9.44, -4.73, 0.95], [8.12, -2.41, 0.96], [1.42, -0.09, 1.13], [2.76, -7.09, 1.14], [12.16, -4.76, 1.14], [10.8, -2.44, 1.1], [5.42, -0.9, 3.15], [6.77, -7.87, 3.15], [5.45, -5.54, 3.16], [4.11, -3.22, 3.21], [8.09, -0.89, 3.17], [9.44, -7.87, 3.14], [8.11, -5.54, 3.11], [6.77, -3.23, 3.13], [10.81, -0.89, 3.24], [12.14, -7.88, 3.22], [10.8, -5.53, 3.18], [9.43, -3.21, 3.18], [2.77, -0.88, 3.25], [4.12, -7.86, 3.26], [2.78, -5.54, 3.26], [1.42, -3.21, 3.25], [6.74, -1.68, 5.35], [8.11, -8.66, 5.32], [6.77, -6.32, 5.35], [5.43, -4.01, 5.41], [9.46, -1.68, 5.35], [10.79, -8.66, 5.34], [9.49, -6.31, 5.28], [8.1, -4.0, 5.34], [1.43, -1.66, 5.43], [2.76, -8.65, 5.39], [12.17, -6.32, 5.36], [10.82, -3.99, 5.35], [4.11, -1.7, 5.42], [5.45, -8.65, 5.44], [4.12, -6.32, 5.46], [2.77, -3.99, 5.44], [8.09, -2.43, 7.49], [6.76, -0.14, 7.5], [8.17, -6.97, 7.42], [6.76, -4.76, 7.58], [10.8, -2.45, 7.52], [9.45, -0.13, 7.5], [10.82, -7.1, 7.47], [9.47, -4.73, 7.48], [2.73, -2.48, 7.7], [1.38, -0.12, 7.62], [2.76, -7.1, 7.56], [12.15, -4.79, 7.53], [5.42, -2.49, 7.66], [4.04, -0.25, 7.64], [5.47, -7.09, 7.71], [4.11, -4.78, 7.72], [9.42, -3.24, 9.69], [8.1, -0.91, 9.68], [9.46, -7.88, 9.67], [8.15, -5.53, 9.73], [12.04, -3.27, 9.76], [10.73, -0.92, 9.76], [12.13, -7.89, 9.72], [10.78, -5.57, 9.69], [3.99, -3.22, 10.1], [2.61, -0.88, 10.06], [4.0, -7.9, 9.8], [2.64, -5.59, 9.76], [6.8, -3.25, 9.78], [5.49, -0.97, 10.06], [6.84, -7.88, 10.38], [5.38, -5.55, 10.13], [1.61, -2.45, 12.1], [3.74, -2.93, 12.21], [4.08, -0.79, 12.21], [6.17, -1.21, 12.18], [3.34, -5.03, 12.1], [5.44, -5.45, 12.24], [5.82, -3.34, 12.12], [7.91, -3.79, 12.31], [8.31, -1.73, 12.01], [10.34, -2.08, 12.31], [5.01, -7.55, 12.24], [7.12, -7.97, 12.39], [7.54, -5.87, 12.15], [9.6, -6.31, 12.32], [9.98, -4.23, 11.96], [12.04, -4.6, 12.34], [9.3, -8.46, 12.1], [8.62, 0.48, 12.3], [11.68, -6.68, 11.99], [2.98, -7.12, 12.34], [10.67, 0.14, 12.06], [2.03, -0.38, 12.21], [3.73, -2.94, 14.32], [5.82, -3.33, 14.28], [6.19, -1.23, 14.3], [8.26, -1.65, 14.27], [5.44, -5.44, 14.34], [7.53, -5.87, 14.3], [7.91, -3.75, 14.31], [9.98, -4.19, 14.32], [10.33, -2.07, 14.3], [1.66, -2.49, 14.28], [7.17, -7.98, 14.33], [6.56, 0.89, 14.27], [9.64, -6.3, 14.3], [11.68, -6.72, 14.32], [12.04, -4.58, 14.31], [3.36, -5.02, 14.3], [8.65, 0.45, 14.3], [10.7, 0.05, 14.3], [2.98, -7.12, 14.36], [5.07, -7.56, 14.33], [2.01, -0.39, 14.34], [4.1, -0.81, 14.3], [5.82, -3.3, 16.4], [7.91, -3.76, 16.44], [8.27, -1.67, 16.41], [10.34, -2.08, 16.46], [7.54, -5.85, 16.4], [9.62, -6.3, 16.44], [9.99, -4.2, 16.45], [12.06, -4.62, 16.48], [1.67, -2.49, 16.44], [3.75, -2.91, 16.44], [6.57, 0.88, 16.38], [8.64, 0.46, 16.45], [11.69, -6.73, 16.45], [3.01, -7.15, 16.49], [3.38, -5.02, 16.45], [5.46, -5.44, 16.44], [10.71, 0.04, 16.44], [2.03, -0.37, 16.47], [5.08, -7.57, 16.43], [7.16, -7.98, 16.44], [4.11, -0.79, 16.4], [6.19, -1.22, 16.42], [7.38, -8.14, 8.64]]}, "run_times": ["search for forms and paths on the learned potential PET-MAD, 12 runs (108 to 185 atoms): 1 to 1,022 s each on 8 vCPUs (AMD EPYC, AMD EPYC 9755, Intel Xeon).", "search for forms and paths on the learned potential PET-MAD, 2 runs (184 to 185 atoms): 24 to 4,622 s each on 16 vCPUs (AMD EPYC 9755, Intel Xeon).", "r²SCAN relaxations of forms, paths and saddles in the DFT code, 20 runs (184 to 185 atoms): 288 to 1,317 s each on 16 vCPUs (AMD EPYC, Intel Xeon).", "force constants on the learned potential PET-MAD, from which DFT's optimiser starts (184 atoms): 79 s on 8 vCPUs (AMD EPYC 9755).", "r²SCAN relaxations of forms, paths and saddles in the DFT code (184 atoms): 17 s on one H100.", "r²SCAN single point, with a search for lower electronic states, in the DFT code, 13 runs (108 to 185 atoms): 38 to 69 s each on one H100.", "PBEsol stresses of the perfect crystal, for its lattice, in the DFT code (1 atoms): 6 s on 16 vCPUs (AMD EPYC).", "PBEsol single point, with a search for lower electronic states, in the DFT code, 5 runs (109 to 185 atoms): 23 to 34 s each on one H100.", "RPBE stresses of the perfect crystal, for its lattice, in the DFT code (1 atoms): 5 s on 16 vCPUs (AMD EPYC).", "RPBE single point, with a search for lower electronic states, in the DFT code, 5 runs (109 to 185 atoms): 25 to 41 s each on one H100.", "r²SCAN single point, with a search for lower electronic states, in the DFT code (184 atoms): 64 s on one H200.", "PBEsol single point, with a search for lower electronic states, in the DFT code, 2 runs (108 to 184 atoms): 21 to 29 s each on one H200.", "RPBE single point, with a search for lower electronic states, in the DFT code, 2 runs (108 to 184 atoms): 22 to 34 s each on one H200.", "r²SCAN relaxations of forms, paths and saddles in the DFT code, 4 runs (108 to 109 atoms): 389 to 944 s each on 8 vCPUs (Intel Xeon).", "r²SCAN single point, with a search for lower electronic states, in the DFT code, 4 runs (108 to 109 atoms): 309 to 710 s each on 16 vCPUs (Intel Xeon).", "PBEsol single point, with a search for lower electronic states, in the DFT code (108 atoms): 155 s on 16 vCPUs (AMD EPYC 9R45).", "RPBE single point, with a search for lower electronic states, in the DFT code (108 atoms): 311 s on 16 vCPUs (AMD EPYC)."]}